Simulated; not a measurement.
{"series": "Diffusion of H as an interstitial along grain boundaries of RuAl (CsCl type)", "what_changes": "the boundary", "about": "These values are gathered from the members' own records, and the series may have further members that aren't given here. A pair of members is compared in the methods that have both. The methods disagree on it if two put it in opposite orders, each by more than any stated margin, and it's otherwise too close to tell if one is within that margin. Signs are counted likewise. A percentage is null where the mean size is within the margin. Agreement between methods doesn't show that they're right.", "quantities": [{"quantity": "migration barrier in the easiest direction, in eV", "methods_and_checks": ["r²SCAN forms and saddles in the DFT code, from a learned potential's search, with the other methods as single points on those structures, scaled to their own lattices. They're at 0 K, with one defect in a small periodic cell. Each migration barrier counts from the lowest state in its own cell, so a boundary that binds the mover can have a higher one than the crystal and still carry more. A migration barrier leaves out the cost of forming the defect. Antisites weren't sought beside a guest, while one of the host's own defects stands for any small group that was found with that atom less or more. Too few measurements could be compared to pass or fail our migration barriers in conducting compounds. The mean error of r²SCAN was 1.56 eV for 3 loosely measured activation energies of guests in films of TiN (205% of their size, with all of ours too high). Such measurements disagree widely, and a film may have open gaps between its grains."], "members": [{"member": "Σ3 (112)[1-10] symmetric tilt boundary", "r²SCAN": 0.47, "PBEsol": 0.53, "RPBE": 0.48}, {"member": "Σ5 (210)[001] symmetric tilt boundary", "r²SCAN": 0.28, "PBEsol": 0.32, "RPBE": 0.26}, {"member": "Σ5 (310)[001] symmetric tilt boundary", "r²SCAN": 0.37, "PBEsol": 0.36, "RPBE": 0.35}, {"member": "Σ7 (321)[-111] symmetric tilt boundary", "r²SCAN": 0.48, "PBEsol": 0.44, "RPBE": 0.43}, {"member": "Σ3 (111)[1-10] symmetric tilt boundary", "r²SCAN": 0.31, "PBEsol": 0.31, "RPBE": 0.29}, {"member": "Σ9 (221)[1-10] symmetric tilt boundary", "r²SCAN": 0.42, "PBEsol": 0.4, "RPBE": 0.36}], "agreement": {"margin": 0.05, "all methods": {"on_each_member's_sign": {"agree": 6, "disagree": 0}, "on_each_pair's_order": {"agree": 8, "disagree": 0, "too_close_to_tell": 7}}, "PBEsol against r²SCAN": {"on_each_member's_sign": {"agree": 6, "disagree": 0}, "on_each_pair's_order": {"agree": 8, "disagree": 0, "too_close_to_tell": 7}, "mean_difference": 0.005, "mean_absolute_difference_as_percent_of_the_mean_size": 7.3, "mean_absolute_difference_in_changes_between_members_as_percent_of_their_mean_size": 45.1}, "RPBE against r²SCAN": {"on_each_member's_sign": {"agree": 6, "disagree": 0}, "on_each_pair's_order": {"agree": 11, "disagree": 0, "too_close_to_tell": 4}, "mean_difference": -0.0267, "mean_absolute_difference_as_percent_of_the_mean_size": 7.7, "mean_absolute_difference_in_changes_between_members_as_percent_of_their_mean_size": 28.8}}}, {"quantity": "segregation energy of the lowest state, in eV (negative where it's bound)", "methods_and_checks": ["r²SCAN forms and saddles in the DFT code, from a learned potential's search, with the other methods as single points on those structures, scaled to their own lattices. They're at 0 K, with one defect in a small periodic cell. Each migration barrier counts from the lowest state in its own cell, so a boundary that binds the mover can have a higher one than the crystal and still carry more. A migration barrier leaves out the cost of forming the defect. Antisites weren't sought beside a guest, while one of the host's own defects stands for any small group that was found with that atom less or more. Too few measurements could be compared to pass or fail our migration barriers in conducting compounds. The mean error of r²SCAN was 1.56 eV for 3 loosely measured activation energies of guests in films of TiN (205% of their size, with all of ours too high). Such measurements disagree widely, and a film may have open gaps between its grains."], "members": [{"member": "Σ3 (112)[1-10] symmetric tilt boundary", "r²SCAN": -0.28, "PBEsol": -0.35, "RPBE": -0.3}, {"member": "Σ5 (210)[001] symmetric tilt boundary", "r²SCAN": -0.41, "PBEsol": -0.46, "RPBE": -0.4}, {"member": "Σ5 (310)[001] symmetric tilt boundary", "r²SCAN": -0.45, "PBEsol": -0.51, "RPBE": -0.46}, {"member": "Σ7 (321)[-111] symmetric tilt boundary", "r²SCAN": -0.44, "PBEsol": -0.43, "RPBE": -0.4}, {"member": "Σ3 (111)[1-10] symmetric tilt boundary", "r²SCAN": -0.04, "PBEsol": -0.1, "RPBE": -0.06}, {"member": "Σ9 (221)[1-10] symmetric tilt boundary", "r²SCAN": -0.44, "PBEsol": -0.44, "RPBE": -0.39}], "agreement": {"margin": 0.05, "all methods": {"on_each_member's_sign": {"agree": 5, "disagree": 0, "too_close_to_tell": 1}, "on_each_pair's_order": {"agree": 9, "disagree": 0, "too_close_to_tell": 6}}, "PBEsol against r²SCAN": {"on_each_member's_sign": {"agree": 5, "disagree": 0, "too_close_to_tell": 1}, "on_each_pair's_order": {"agree": 9, "disagree": 0, "too_close_to_tell": 6}, "mean_difference": -0.0383, "mean_absolute_difference_as_percent_of_the_mean_size": 12.1, "mean_absolute_difference_in_changes_between_members_as_percent_of_their_mean_size": 23.0}, "RPBE against r²SCAN": {"on_each_member's_sign": {"agree": 5, "disagree": 0, "too_close_to_tell": 1}, "on_each_pair's_order": {"agree": 9, "disagree": 0, "too_close_to_tell": 6}, "mean_difference": 0.00833, "mean_absolute_difference_as_percent_of_the_mean_size": 7.3, "mean_absolute_difference_in_changes_between_members_as_percent_of_their_mean_size": 21.5}}}, {"quantity": "migration barrier in the easiest direction less the perfect crystal's, in eV", "methods_and_checks": ["r²SCAN forms and saddles in the DFT code, from a learned potential's search, with the other methods as single points on those structures, scaled to their own lattices. They're at 0 K, with one defect in a small periodic cell. Each migration barrier counts from the lowest state in its own cell, so a boundary that binds the mover can have a higher one than the crystal and still carry more. A migration barrier leaves out the cost of forming the defect. Antisites weren't sought beside a guest, while one of the host's own defects stands for any small group that was found with that atom less or more. Too few measurements could be compared to pass or fail our migration barriers in conducting compounds. The mean error of r²SCAN was 1.56 eV for 3 loosely measured activation energies of guests in films of TiN (205% of their size, with all of ours too high). Such measurements disagree widely, and a film may have open gaps between its grains."], "members": [{"member": "Σ3 (112)[1-10] symmetric tilt boundary", "r²SCAN": 0.27, "PBEsol": 0.34, "RPBE": 0.29}, {"member": "Σ5 (210)[001] symmetric tilt boundary", "r²SCAN": 0.08, "PBEsol": 0.13, "RPBE": 0.07}, {"member": "Σ5 (310)[001] symmetric tilt boundary", "r²SCAN": 0.18, "PBEsol": 0.18, "RPBE": 0.16}, {"member": "Σ7 (321)[-111] symmetric tilt boundary", "r²SCAN": 0.28, "PBEsol": 0.25, "RPBE": 0.24}, {"member": "Σ3 (111)[1-10] symmetric tilt boundary", "r²SCAN": 0.11, "PBEsol": 0.13, "RPBE": 0.1}, {"member": "Σ9 (221)[1-10] symmetric tilt boundary", "r²SCAN": 0.23, "PBEsol": 0.22, "RPBE": 0.17}], "agreement": {"margin": 0.05, "all methods": {"on_each_member's_sign": {"agree": 6, "disagree": 0}, "on_each_pair's_order": {"agree": 8, "disagree": 0, "too_close_to_tell": 7}}, "PBEsol against r²SCAN": {"on_each_member's_sign": {"agree": 6, "disagree": 0}, "on_each_pair's_order": {"agree": 8, "disagree": 0, "too_close_to_tell": 7}, "mean_difference": 0.0167, "mean_absolute_difference_as_percent_of_the_mean_size": 15.7, "mean_absolute_difference_in_changes_between_members_as_percent_of_their_mean_size": 45.8}, "RPBE against r²SCAN": {"on_each_member's_sign": {"agree": 6, "disagree": 0}, "on_each_pair's_order": {"agree": 10, "disagree": 0, "too_close_to_tell": 5}, "mean_difference": -0.02, "mean_absolute_difference_as_percent_of_the_mean_size": 13.9, "mean_absolute_difference_in_changes_between_members_as_percent_of_their_mean_size": 32.7}}}, {"quantity": "activation energy of that mover's dilute flux in the easiest direction less the perfect crystal's, in eV (with the segregation energy counted)", "methods_and_checks": ["r²SCAN forms and saddles in the DFT code, from a learned potential's search, with the other methods as single points on those structures, scaled to their own lattices. They're at 0 K, with one defect in a small periodic cell. Each migration barrier counts from the lowest state in its own cell, so a boundary that binds the mover can have a higher one than the crystal and still carry more. A migration barrier leaves out the cost of forming the defect. Antisites weren't sought beside a guest, while one of the host's own defects stands for any small group that was found with that atom less or more. Too few measurements could be compared to pass or fail our migration barriers in conducting compounds. The mean error of r²SCAN was 1.56 eV for 3 loosely measured activation energies of guests in films of TiN (205% of their size, with all of ours too high). Such measurements disagree widely, and a film may have open gaps between its grains."], "members": [{"member": "Σ3 (112)[1-10] symmetric tilt boundary", "r²SCAN": -0.01, "PBEsol": -0.01, "RPBE": -0.01}, {"member": "Σ5 (210)[001] symmetric tilt boundary", "r²SCAN": -0.32, "PBEsol": -0.33, "RPBE": -0.33}, {"member": "Σ5 (310)[001] symmetric tilt boundary", "r²SCAN": -0.27, "PBEsol": -0.33, "RPBE": -0.3}, {"member": "Σ7 (321)[-111] symmetric tilt boundary", "r²SCAN": -0.15, "PBEsol": -0.18, "RPBE": -0.17}, {"member": "Σ3 (111)[1-10] symmetric tilt boundary", "r²SCAN": 0.08, "PBEsol": 0.02, "RPBE": 0.05}, {"member": "Σ9 (221)[1-10] symmetric tilt boundary", "r²SCAN": -0.22, "PBEsol": -0.22, "RPBE": -0.23}], "agreement": {"margin": 0.05, "all methods": {"on_each_member's_sign": {"agree": 4, "disagree": 0, "too_close_to_tell": 2}, "on_each_pair's_order": {"agree": 11, "disagree": 0, "too_close_to_tell": 4}}, "PBEsol against r²SCAN": {"on_each_member's_sign": {"agree": 4, "disagree": 0, "too_close_to_tell": 2}, "on_each_pair's_order": {"agree": 11, "disagree": 0, "too_close_to_tell": 4}, "mean_difference": -0.0267, "mean_absolute_difference_as_percent_of_the_mean_size": 15.2, "mean_absolute_difference_in_changes_between_members_as_percent_of_their_mean_size": 17.5}, "RPBE against r²SCAN": {"on_each_member's_sign": {"agree": 4, "disagree": 0, "too_close_to_tell": 2}, "on_each_pair's_order": {"agree": 13, "disagree": 0, "too_close_to_tell": 2}, "mean_difference": -0.0167, "mean_absolute_difference_as_percent_of_the_mean_size": 9.5, "mean_absolute_difference_in_changes_between_members_as_percent_of_their_mean_size": 7.7}}}]}